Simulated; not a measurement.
{"formula": "Li2MgPd3O8", "space_group": "R-3m", "property": "orbital make-up of the electronic states", "method": {"name": "r²SCAN, with Löwdin's projections of the states", "program": "our DFT code", "known_error": "In our tests on 61 crystals, our DFT code and VASP agreed within 0.05 eV on a centre and 1 point on a share nine times in ten, but another choice of orbitals often changes a share by 10 to 60% of itself, and typically moves a centre by 0.1 eV, or by 0.3 for an early metal's d and 0.7 for a metal's p."}, "notes": ["Our DFT code projects the states on free atoms' orbitals, made orthogonal by Löwdin's method, and our own script averages over energy, so counts and shares are approximate.", "A shell's centre is the mean energy of the middle 80% of its filled states, over all its element's atoms, and its marks are the means around their 10% and 90% points. Its count includes its share of the bonds, so a formally empty shell has one too.", "What a shell has below the lowest energy that is counted, as in the 2s bands of N, O and F, is left out, so its count can be short.", "Energies are from the valence-band top, and states are counted down to −12 eV. A shell may have gaps between its marks, so its centre is a mean and needn't be a level. Weight in a distant band can pull a mark far out, and the centre too.", "The shares of the highest filled and the lowest empty state are means over any states that are degenerate with them. Those within 0.3 eV can differ, since a flatter band nearby can outweigh that state.", "The rest of the states lies in shells that aren't named, such as most elements' outer s, or in no orbital, as between the atoms. Most metals' empty p shells aren't projected on, so their neighbours' counts and shares take in part of that weight.", "The remaining notes are on the crystal's structure and ground state.", "In our tests on compounds of Rh, Ir, Pd, Pt or Au with oxygen or a halogen, the gap in r²SCAN was typically 30 to 50% narrower than HSE06's, which may itself be too wide."], "values": {"filled_shells": {"Pd 4d": {"electrons_per_atom": 7.9, "centre_eV": -3.74, "lower_mark_eV": -6.2, "upper_mark_eV": -0.8}, "O 2p": {"electrons_per_atom": 5.0, "centre_eV": -2.94, "lower_mark_eV": -5.9, "upper_mark_eV": -0.7}}, "shares_within_0.3_eV_of_the_valence_band_top_percent": {"O 2p": 60, "Pd 4d": 36, "the rest": 4}, "shares_within_0.3_eV_of_the_conduction_band_bottom_percent": {"Pd 4d": 48, "O 2p": 42, "the rest": 10}, "shares_of_the_highest_filled_state_percent": {"O 2p": 61, "Pd 4d": 36, "the rest": 3}, "shares_of_the_lowest_empty_state_percent": {"Pd 4d": 49, "O 2p": 39, "the rest": 12}}, "structure": {"cell": {"a": 6.006, "c": 14.638}, "sites": [["Li", "6c", 0, 0, 0.3898], ["Mg", "3a", 0, 0, 0], ["Pd", "9d", 0.5, 0, 0.5], ["O", "6c", 0, 0, 0.2369], ["O", "18h", 0.1523, 0.8477, 0.09]], "relaxed_in": "r²SCAN", "starting_structure": "a guess, made by putting other elements into another crystal's structure, and relaxing or resizing it with learned potentials"}, "ground_state": {"method": "r²SCAN", "program": "our DFT code", "energy_above_hull_meV_per_atom": 0, "magnetic_order": "none"}, "run_times": {"this_property": ["Our DFT code, r²SCAN single point with density of states (14 atoms, 5×5×5 k-mesh, 12×12×12 k-mesh for the density of states): 27 s on 16 vCPUs (Intel Xeon)."]}}